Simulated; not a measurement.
{"film": "amorphous In–Ga oxide (In:Ga = 1:2)", "defect": "one added F", "series": "Added F atoms in amorphous In–Ga oxide (In:Ga = 1:2), from site to site", "method": "Plane-wave PAW DFT in our DFT code, at the one k-point (¼, ¼, ¼) and at the film's own fixed lattice. r²SCAN found the structures, with the middle of a smooth cutoff at 330 eV in the searches and then at 540 eV. HSE06, DD-PBE0 and HISS are single points at those structures, at 510 eV. DD-PBE0 has 1/ε∞ = 0.284 of exact exchange, by the film's calculated ε∞, and HISS is a double range-separated hybrid. An even number of electrons was relaxed without spin, and then tested for a lower magnetic state in r²SCAN, but not in the hybrids. \"HSE06, relaxed\" is no single point, but has each structure converged again in HSE06. At each charge DFT relaxed starting structures about the site. Where a first round of those gave a form of the wanted sort, with an even number of electrons, a learned potential proposed more. The lowest form of that sort was taken, which needn't be the lowest in the cell. Where hops were searched, it then settled, step by step, into any lower minimum that it reaches with its charge kept, either over less than 0.2 eV or, if that minimum is no hop away, by a way no higher than its lowest hop. The film wasn't annealed about it. Only the ion F⁻ was searched, between the film's atoms or in the place of an O that it pushes out. The first starts lay within about 3.5 Å of the chosen O, and were followed wherever they relaxed to. A hop moves the defect by over 1.5 Å, or changes which anions are bonded to each other. It keeps its charge all the way, and in r²SCAN has a barrier back of at least 0.15 eV. Ways on which the charge leaves for a band weren't aimed at, and don't count. A move of under 2.5 Å counts only if the ion both loses a metal and gains one. Changing places with an O was hardly searched. A hop may only cross the void that it's in, and leaving that can take several times as much, so the lowest doesn't show how mobile it is. A hop's barrier is r²SCAN's highest saddle over the start, with no zero-point energy or correction for images. Where it has several, those within 0.1 eV of that one were tested too, and some lower ones, as where its prefactor is large. Its rate adds the waiting time over any of them that lengthens the wait by a quarter or more in some method. An untested one may still be the slowest. A rate is along that one way, and counts no time in any minimum but the start. A hop's end may fall further. A single hop may be undone, so these aren't the activation energies of diffusion. Climbing-image nudged elastic bands (NEBs) ran towards the likeliest neighbouring minima. A saddle was sought at each hump, and any that converged was relaxed down both sides, until saddles, or NEBs with no hump, joined the two ends, or a few rounds had run. The lowest hops found are given, with each sort of end in turn. Rates are from harmonic transition-state theory with quantum modes and no thermal expansion, times Skodje and Truhlar's tunnelling factor for a parabolic barrier. A prefactor is one saddle's rate divided by exp(−barrier/kT), so it includes the zero-point energy, which the barrier leaves out. Every method's rate has r²SCAN's prefactor, in which any other mode within 15 cm⁻¹ of zero counts as 15. The modes are the whole cell's, at the lower cutoff. Structures and charges are r²SCAN's. A way that was still unjoined after a few rounds of NEBs was dropped, unless those put it under every joined hop, in which case more were run. In, Ga and Zn count as bonded to O, F or N within 2.65, 2.35 and 2.5 Å, and to Cl within 0.35 more. Two anions are bonded within 2.1 Å, or 2.3 with Cl. A metal's count of O leaves out an added O₂. Its bond to O is broken or made if it passes that length by 0.15 Å on both sides.", "film's_making": "The film is modelled by 8 cubic, periodic and stoichiometric cells of 180 atoms, with no surface and no hydrogen of their own. A learned potential cooled each from a melt, at 10 K/ps from 1,900 to 700 K, at no pressure. r²SCAN relaxed the cells to zero pressure, though a cube keeps a shear stress of about 1 GPa, and aged them: it put a vacancy (neutral, and +2) or a proton at each O, or a hydride beside each metal atom, relaxed, undid that and relaxed again, and kept any form that was over 0.04 eV lower with no O–O or metal–metal bond. A wider search can still find lower ones. A sputtered or ALD film isn't made so, and its structure may differ.", "known_errors": "At 14 sites of seven such defects in two compositions, r²SCAN's search was repeated with about twice the starts and paths. Two, of F and Cl in an O's place, found lower starts and hadn't ended. Of the others' 14 lowest barriers, eight stayed within 0.05 eV, and six fell, by 3 to 23%, so a lower hop is often missed. Converged again in cells four times as large, in r²SCAN at the lower cutoff, 13 barriers moved by 0.06 eV (root mean square; 4% of their mean), and one of them by about 20%. Another, which moves 26 atoms, didn't converge there. At the same structures, 94 r²SCAN barriers, none of them O₂'s, differed in VASP by 0.05 eV (root mean square; 4% of their mean), and the oxide ion's by 9%. Against the RPA at the same structures, 131 barriers of F, Cl, N₂ and the oxide ion differed by 8% in r²SCAN, 4% in HSE06, 5% in DD-PBE0 and 14% in HISS (root mean squares, over their mean of 1.3 eV). These defects' prefactors weren't tested, and nor was the harmonic approximation.", "lab_check": "We know of no measured barrier or rate that is surely this defect's, so these values are unchecked.", "cell": {"atoms": "In24 Ga48 O108", "side_Å": 13.11, "film's_density_g/cm³": 5.82}, "site": "cell 7, site 131, an O that was chosen at random, apart from its cell's others", "charges": [{"charge": "−1", "start": {"it_is": "a fluoride ion", "its_anions": [{"atom": "F", "its_metals_(and_how_many_O_each_has)": "Ga at 1.98 Å (4 O), In at 2.17 Å (5 O), In at 2.29 Å (5 O)", "Bader_charge_e": -0.8}]}, "search": "21 relaxations at neighbouring places, 25 NEBs and 27 saddles, some of which may be the same", "hops": [{"hop": "F changes places with an O", "its_move_Å": 2.71, "its_metals": {"kept": "InGa", "lost": "In", "gained": "Ga"}, "saddles_on_the_way": 4, "film's_change": {"furthest_move": "F by 2.71 Å", "move_over_0.5_Å": "1 F and 2 O", "bonds_broken": "2 Ga–O", "bonds_made": "1 In–O and 1 Ga–O"}, "saddle": {"its_unstable_mode_moves_most": "O", "its_anions": [{"atom": "F", "its_metals_(and_how_many_O_each_has)": "Ga at 2.00 Å (4 O), In at 2.19 Å (5 O), Ga at 2.22 Å (4 O)", "Bader_charge_e": -0.8}], "moving_O's_metals": "Ga at 1.79 Å (4 O), In at 2.11 Å (5 O)", "atoms_within_3.5_Å_of_the_moving_O_xyz": "O 0.00 0.00 0.00; Ga -1.29 0.90 0.87; In 1.92 0.65 -0.59; Ga 1.04 -0.88 1.95; F 1.56 1.01 1.54; O 1.52 -1.00 -1.95; O -2.20 -0.61 1.40; Ga -1.53 -2.20 0.63; In -1.89 0.17 -2.01; O -2.37 1.52 -0.45; O -1.94 -1.75 -1.14; O 0.08 -2.42 1.60; O 2.63 -1.19 0.46; O -1.08 2.11 2.16; O 1.67 2.07 -2.13", "imaginary_wavenumber_cm⁻¹": 172}, "end": {"it_is": "a fluoride ion", "its_anions": [{"atom": "F", "its_metals_(and_how_many_O_each_has)": "Ga at 1.87 Å (3 O), In at 2.26 Å (5 O), Ga at 2.29 Å (4 O)", "Bader_charge_e": -0.8}]}, "end_over_the_start_eV": {"r²SCAN": 0.52, "HSE06": 0.5, "DD-PBE0": 0.5, "HISS": 0.44, "HSE06, relaxed": 0.5}, "barrier_eV": {"r²SCAN": 1.39, "HSE06": 1.42, "DD-PBE0": 1.44, "HISS": 1.52, "HSE06, relaxed": 1.42}, "barrier's_range_across_methods": {"eV": 0.14, "percent_of_their_mean": 9}, "zero-point_change_eV": -0.03, "rates": {"100 °C": {"prefactor_THz": 20.0, "log10_of_the_rate_per_second": {"r²SCAN": -5.4, "HSE06": -5.8, "DD-PBE0": -6.1, "HISS": -7.3, "HSE06, relaxed": -5.8}, "range_in_decades": 1.8}, "250 °C": {"prefactor_THz": 19.0, "log10_of_the_rate_per_second": {"r²SCAN": -0.1, "HSE06": -0.4, "DD-PBE0": -0.6, "HISS": -1.4, "HSE06, relaxed": -0.4}, "range_in_decades": 1.3}, "400 °C": {"prefactor_THz": 18.0, "log10_of_the_rate_per_second": {"r²SCAN": 2.9, "HSE06": 2.7, "DD-PBE0": 2.5, "HISS": 1.8, "HSE06, relaxed": 2.6}, "range_in_decades": 1.0}}}, {"hop": "F moves to another place", "its_move_Å": 2.7, "its_metals": {"kept": "In", "lost": "InGa", "gained": "In2Ga"}, "saddles_on_the_way": 3, "film's_change": {"furthest_move": "F by 2.70 Å", "move_over_0.5_Å": "1 F, 8 O and 1 Ga", "bonds_broken": "4 In–O and 2 Ga–O", "bonds_made": "3 In–O and 3 Ga–O"}, "saddle": {"its_unstable_mode_moves_most": "F", "its_anions": [{"atom": "F", "its_metals_(and_how_many_O_each_has)": "Ga at 1.95 Å (4 O), In at 2.08 Å (4 O)", "Bader_charge_e": -0.82}], "atoms_within_3.5_Å_of_the_moving_F_xyz": "F 0.00 0.00 0.00; Ga 1.21 1.51 -0.27; In -1.37 -1.56 0.09; O 1.48 0.28 -1.84; O -1.63 -0.19 1.80; O 0.00 2.40 0.83; Ga -1.60 1.58 1.36; O -0.29 -2.21 -1.61; O 2.60 0.86 0.65; In -0.15 -0.56 -2.91; O -2.09 0.01 -2.16; Ga -0.39 -0.72 3.02; O -2.63 1.96 -0.12; In -1.72 2.13 -2.01; O 1.97 -2.75 0.35; In 2.94 -1.08 1.42; O 1.35 -1.28 2.90", "imaginary_wavenumber_cm⁻¹": 124}, "end": {"it_is": "a fluoride ion", "its_anions": [{"atom": "F", "its_metals_(and_how_many_O_each_has)": "Ga at 2.06 Å (4 O), In at 2.25 Å (5 O), In at 2.47 Å (5 O), In at 2.50 Å (4 O)", "Bader_charge_e": -0.82}]}, "end_over_the_start_eV": {"r²SCAN": 0.97, "HSE06": 0.92, "DD-PBE0": 0.9, "HISS": 0.89, "HSE06, relaxed": 0.91}, "barrier_eV": {"r²SCAN": 1.46, "HSE06": 1.41, "DD-PBE0": 1.41, "HISS": 1.45, "HSE06, relaxed": 1.41}, "barrier's_range_across_methods": {"eV": 0.05, "percent_of_their_mean": 3}, "zero-point_change_eV": 0.03, "rates": {"100 °C": {"prefactor_THz": 0.34, "log10_of_the_rate_per_second": {"r²SCAN": -8.1, "HSE06": -7.5, "DD-PBE0": -7.5, "HISS": -8.0, "HSE06, relaxed": -7.5}, "range_in_decades": 0.7}, "250 °C": {"prefactor_THz": 0.38, "log10_of_the_rate_per_second": {"r²SCAN": -2.5, "HSE06": -2.0, "DD-PBE0": -2.0, "HISS": -2.4, "HSE06, relaxed": -2.0}, "range_in_decades": 0.5}, "400 °C": {"prefactor_THz": 0.4, "log10_of_the_rate_per_second": {"r²SCAN": 0.7, "HSE06": 1.1, "DD-PBE0": 1.1, "HISS": 0.8, "HSE06, relaxed": 1.1}, "range_in_decades": 0.4}}}], "barriers_of_the_other_hops_that_were_found,_in_r²SCAN_at_the_lower_cutoff_eV": [1.47, 1.55, 1.64, 1.77, 2.11]}], "note_on_the_runs": "A run of rough relaxations has up to four, with the time of all and the steps of the longest.", "run_times": ["rough r²SCAN relaxations of a search, in our DFT code, 6 runs (181 atoms): 216 to 736 s each on 4 vCPUs (AMD EPYC, AMD EPYC 9755).", "rough r²SCAN bands, with their saddles and descents, in our DFT code, 25 runs (181 atoms): 371 to 8,332 s each on 4 vCPUs (AMD EPYC, AMD EPYC 9755, Intel Xeon).", "r²SCAN saddle search and single point, in our DFT code, 2 runs (181 atoms): 350 to 387 s each on 8 vCPUs (AMD EPYC 9755, Intel Xeon).", "single points in HSE06, DD-PBE0, HISS, with the search for lower states, in our DFT code, 4 runs (181 atoms): 44 to 63 s each on one H100.", "HSE06 saddle search and single point, in our DFT code, 2 runs (181 atoms): 27 to 41 s each on one H100.", "r²SCAN relaxation and single point, in our DFT code, 2 runs (181 atoms): 308 to 400 s each on 8 vCPUs (AMD EPYC 9755, Intel Xeon).", "HSE06 relaxation and single point, in our DFT code, 2 runs (181 atoms): 25 to 29 s each on one H100.", "the whole cell's rough r²SCAN force constants, by finite differences, in our DFT code, 4 runs (181 atoms): 234 to 282 s each on one H100.", "single points in r²SCAN, HSE06, DD-PBE0, HISS, with the search for lower states, in our DFT code, 2 runs (181 atoms): 43 to 75 s each on one H100."]}